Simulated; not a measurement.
{"title": "Electromigration barriers: the Zr antisite with a vacancy in Al3Zr", "crystal": {"formula": "Al3Zr", "structure": "L12", "space group": "Pm-3m (221)", "r²SCAN conventional cell's edges in Å, and its angles": [4.086, 4.086, 4.086, 90.0, 90.0, 90.0]}, "method": "Plane-wave PAW DFT in our DFT code, in a periodic cell of 108 sites, at the perfect crystal's lattice at 0 K, with no spin–orbit coupling or zero-point energy. The learned potential PET-MAD proposed the starting structures, and gives none of the values. Structures and vibrations are r²SCAN's, without spin, with 0.25 eV of Gaussian smearing and k-points about 0.26 Å⁻¹ apart. Energies are single points on an interpolated mesh that is three times as fine, extrapolated from 0.15 eV of smearing to none, each with a search for lower electronic and magnetic states at 0.36 Å⁻¹. PBEsol and RPBE take those structures, scaled to their own volumes of the crystal. The smooth cutoff's middle is 360 eV in r²SCAN and 360 eV in the others. Each energy is corrected to zero pressure, by r²SCAN's stress and bulk modulus. The vibrations of form 2, form 3, the saddle of hop 1 and the saddle of hop 2 were run separately, in 19 minutes on an H100, and aren't among its listed runs.", "lab_check": "This method missed its lab check. The main method differed from the measured values of 12 energies of vacancies' formation and migration by 12% on average; 5 elements' activation energies of self-diffusion by 3% on average; 5 elements' diffusion coefficients at high temperatures by a factor of 6.9 on average (all too low); 7 tracers' activation energies in compounds by 27% on average (5 too high); and 4 tracers' diffusion coefficients in compounds by a factor of 110 on average (all too low). Those are in Al, Co, Cu, Mo, MoSi2, Ni2Si, Ni3Al, NiAl, TiAl and W, and we found no firm value for Ru, Rh or Ir. Only the compounds' tracers were outside our limits. Compounds were taken as exactly stoichiometric, though a slight excess of one element can move their energies by more than these misses.", "our_tests": "In r²SCAN, in five or six crystals of high symmetry, cells of over twice the size moved 24 single defects' formation energies by 2% on average (0.13 eV at most), and 10 vacancies' barriers by 2% (0.08 eV). One of those cells' 9 searches for an interstitial missed its lowest form, by 0.2 eV. Denser k-points moved such energies by under 1% on average, and prefactors by up to threefold. A second search, on another potential, repeated 20 of 20 defects' barriers, and VASP's single points differed on 13 by under 1% on average (0.04 eV at most). A search can still miss a lower form or route. ", "about": "As this defect travels it carries 2 Al atoms the other way and 1 Zr atom with it. A migration barrier is the highest saddle of the lowest route found on which the defect advances without end, over the lowest form that has the same atoms, which needn't lie on that route. How much it carries depends on its number too, so the activation energy adds its formation energy, with atoms taken from or given to the bulk. That is an effective energy at 300 °C, with the chemical potentials that the bulk's single defects set at the exact composition. Rates are from classical harmonic transition-state theory, with the forms in equilibrium with each other, and are poor for barriers under about 0.15 eV. All methods use r²SCAN's vibrations of all the free atoms, in which any mode under 1.0 THz counts as that, but for a saddle's unstable one. Diffusion is that of a walk on the listed hops. A hop with no prefactor of its own takes that of r²SCAN's limiting one, and a form with no vibrations of its own takes the entropy of r²SCAN's lowest. The walk's count of parallel paths can be threefold off. The temperatures stand for a working chip, an accelerated test and the hottest step in making its wiring, at zero pressure. The current's force isn't calculated here. Lengths are in Å, volumes in Å³, charges in e and moments in μB. Bader charges are rough, and are left out where the program found their basins unstable.", "search": {"about": "The potential tried hops of near atoms of either element into an empty site, and of two in a chain where one alone fell back. The defect had to stay within about 5 Å across, with at most three further misplaced atoms or empty sites. It sought no saddle over 7 eV. r²SCAN screened the likely hops by single points, and refined the lowest routes by climbing-image elastic bands.", "on the potential": {"forms": 24, "elastic bands": 40}, "in r²SCAN": {"single points": 16, "relaxations": 6, "elastic bands": 5}}, "effective formation energy of its lowest form, eV": {"r²SCAN": 1.78, "PBEsol": 1.62, "RPBE": 1.37, "spread": "0.41 eV, or 25% of their mean size"}, "binding energy of form 1 against its parts far apart (Al vacancy and Zr on Al's site), in eV, positive if bound": {"r²SCAN": -0.06, "PBEsol": -0.06, "RPBE": -0.06}, "supercell": [[12.259, 0.0, 0.0], [0.0, 12.259, 0.0], [0.0, 0.0, 12.259]], "perfect crystal, in r²SCAN": {"Al": {"mean Bader charge": -0.26, "mean Bader volume": 17.2}, "Zr": {"mean Bader charge": 0.79, "mean Bader volume": 16.5}}, "forms, with energies over each method's lowest": [{"form": 1, "energy, eV": {"r²SCAN": 0.0, "PBEsol": 0.0, "RPBE": 0.0}, "in r²SCAN": {"parts": [{"part": "Al vacancy", "neighbours": {"Al": "2 at 2.82, 4 at 2.84, 2 at 2.86", "Zr": "4 at 2.92"}, "neighbours in the perfect cell": {"Al": "8 at 2.89", "Zr": "4 at 2.89"}, "neighbours' mean Bader charges": {"Al": -0.29, "Zr": 0.81}}, {"part": "Zr on Al's site", "neighbours": {"Al": "7 at 2.88, 1 at 2.91", "Zr": "4 at 2.99"}, "Bader charge": 0.64, "Bader volume": 16.7}], "the parts' distances from each other, from an antisite's lattice site": [5.78], "structure": {"elements, in order": "Al79Zr28", "positions": [[2.0427, 0.0085, 2.0429], [2.0402, 2.0432, 0.0087], [-0.0254, 2.0431, 6.1243], [2.0992, 0.0438, 6.1388], [2.07, 2.0432, 4.0946], [0.0103, 2.0431, 10.2132], [2.0607, 0.0085, 10.2068], [2.0837, 2.0432, 8.1485], [0.0, 6.1243, 2.0449], [2.0428, 4.0777, 2.0429], [2.0599, 6.1382, 0.0063], [0.011, 6.1331, 6.1395], [2.0992, 4.0425, 6.1388], [2.061, 6.1372, 4.0832], [0.0013, 6.1375, 10.2049], [2.0608, 4.0777, 10.2067], [2.0516, 6.1275, 8.1689], [0.0001, 10.2213, 2.045], [2.046, 8.1727, 2.044], [2.0599, 10.2072, 0.0062], [0.0111, 10.2122, 6.1394], [2.0479, 8.1727, 6.1308], [2.0611, 10.2081, 4.0833], [0.0013, 10.2079, 10.2049], [2.0504, 8.1727, 10.2138], [2.0516, 10.2178, 8.1687], [6.1269, 0.0166, 2.0443], [6.1308, 2.0432, 0.013], [4.0684, 2.0432, 2.0714], [6.0914, 0.0367, 6.1316], [6.0965, 2.0432, 4.0977], [4.0873, 2.0432, 10.1934], [6.1272, 0.0052, 10.2136], [6.092, 2.0431, 8.1451], [4.0879, 6.1241, 2.045], [6.1269, 4.0698, 2.0443], [6.1282, 6.1312, 0.004], [4.0928, 6.1015, 6.1327], [6.0915, 4.0495, 6.1315], [6.1248, 6.1284, 4.0859], [4.0942, 6.1318, 10.2108], [6.1272, 4.0812, 10.2136], [6.127, 6.1306, 8.1706], [4.0878, 10.2212, 2.0449], [6.1277, 8.1727, 2.0432], [6.1282, 10.2142, 0.004], [4.0928, 10.2439, 6.1327], [6.1297, 8.1727, 6.132], [6.1248, 10.2169, 4.0859], [4.0942, 10.2136, 10.2108], [6.1279, 8.1727, 10.2113], [6.127, 10.2149, 8.1705], [8.1784, 2.0432, 2.0499], [10.2176, 0.014, 2.0469], [10.2178, 2.0432, 0.0116], [8.1981, 2.0431, 6.1243], [10.202, 0.007, 6.1381], [10.2188, 2.0431, 4.0767], [8.1641, 2.0431, 10.2135], [10.2013, 0.0119, 10.2018], [10.2155, 2.0431, 8.1717], [8.1712, 6.1244, 2.0449], [10.2175, 4.0724, 2.0469], [10.2004, 6.1374, 0.0063], [8.1564, 6.1261, 6.1332], [10.2019, 4.0793, 6.1382], [10.201, 6.1332, 4.0853], [8.1646, 6.1315, 10.2113], [10.2013, 4.0744, 10.2018], [10.2115, 6.1251, 8.1676], [8.1711, 10.221, 2.0449], [10.2139, 8.1728, 2.0452], [10.2003, 10.208, 0.0062], [8.1564, 10.2192, 6.1331], [10.2116, 8.1726, 6.1317], [10.201, 10.2121, 4.0853], [8.1646, 10.2139, 10.2113], [10.2113, 8.1727, 10.2149], [10.2116, 10.2202, 8.1675], [0.0006, -0.0734, -0.0739], [0.0067, -0.0691, 4.1619], [0.0068, 0.0067, 8.1699], [0.0007, 4.1598, -0.0739], [0.0066, 4.1555, 4.1619], [0.0067, 4.0796, 8.1699], [-0.0059, 8.1727, 0.0035], [0.0003, 8.1727, 4.084], [0.0011, 8.1727, 8.1733], [4.1066, -0.004, -0.012], [4.1046, -0.0293, 4.079], [4.0914, -0.0189, 8.1954], [4.1066, 4.0904, -0.012], [4.1046, 4.1156, 4.0791], [4.0916, 4.1052, 8.1952], [4.0915, 8.1727, -0.0009], [4.0907, 8.1726, 4.0964], [4.0945, 8.1726, 8.1628], [8.1517, -0.0138, -0.014], [8.1472, -0.0104, 4.1027], [8.1632, 0.0017, 8.17], [8.1517, 4.1001, -0.014], [8.1473, 4.0967, 4.1027], [8.1631, 4.0845, 8.17], [8.1736, 8.1727, -0.0013], [8.1672, 8.1727, 4.0888], [8.1651, 8.1727, 8.172], [0.0005, 2.0432, 2.0458]]}}}, {"form": 2, "energy, eV": {"r²SCAN": 0.01, "PBEsol": 0.02, "RPBE": 0.0}, "in r²SCAN": {"parts": ["Al vacancy", "Zr on Al's site"], "the parts' distances from each other, from an antisite's lattice site": [4.09], "its vibrations' entropy over form 1's, with thermal expansion, in k": 0.1, "its share of these defects at 300 °C": 0.21}}, {"form": 3, "energy, eV": {"r²SCAN": 0.07, "PBEsol": 0.07, "RPBE": 0.06}, "in r²SCAN": {"parts": ["Al vacancy", "Zr on Al's site"], "the parts' distances from each other, from an antisite's lattice site": [5.0], "its vibrations' entropy over form 1's, with thermal expansion, in k": 0.2, "its share of these defects at 300 °C": 0.3}}, {"form": 4, "energy, eV": {"r²SCAN": 0.12, "PBEsol": 0.11, "RPBE": 0.11}, "in r²SCAN": {"parts": ["Al vacancy", "Zr on Al's site"], "the parts' distances from each other, from an antisite's lattice site": [4.09]}}, {"form": 5, "energy, eV": {"r²SCAN": 0.17, "PBEsol": 0.17, "RPBE": 0.16}, "in r²SCAN": {"parts": ["Al vacancy", "Zr on Al's site"], "the parts' distances from each other, from an antisite's lattice site": [5.78]}}, {"form": 6, "energy, eV": {"r²SCAN": 0.24, "PBEsol": 0.26, "RPBE": 0.24}, "in r²SCAN": {"parts": ["Al vacancy", "Zr on Al's site"], "the parts' distances from each other, from an antisite's lattice site": [2.89]}}], "hops, with energies likewise": [{"hop": 1, "from form": 6, "to form": 6, "moves": ["Zr goes 2.48 Å along about ⟨1-10⟩, from Al's site to Al's site"], "saddle, eV": {"r²SCAN": 0.94, "PBEsol": 0.93, "RPBE": 0.92}, "r²SCAN Vineyard prefactor from form 1, THz": 12.0}, {"hop": 2, "from form": 6, "to form": 2, "moves": ["Al goes 2.74 Å along about ⟨110⟩, from Al's site to Al's site"], "saddle, eV": {"r²SCAN": 0.96, "PBEsol": 0.92, "RPBE": 0.85}, "r²SCAN Vineyard prefactor from form 1, THz": 6.8}, {"hop": 3, "from form": 4, "to form": 6, "moves": ["Al goes 2.72 Å along about ⟨110⟩, from Al's site to Al's site"], "saddle, eV": {"r²SCAN": 1.0, "PBEsol": 0.93, "RPBE": 0.87}, "r²SCAN Vineyard prefactor from form 1, THz": 3.8}, {"hop": 4, "from form": 3, "to form": 2, "moves": ["Al goes 2.82 Å along about ⟨1-10⟩, from Al's site to Al's site"], "saddle, eV": {"r²SCAN": 1.06, "PBEsol": 1.01, "RPBE": 0.93}}, {"hop": 5, "from form": 3, "to form": 3, "moves": ["Al goes 2.83 Å along about ⟨011⟩, from Al's site to Al's site"], "saddle, eV": {"r²SCAN": 1.14, "PBEsol": 1.07, "RPBE": 1.0}}], "directions": {"in any direction": {"the hops in one period of r²SCAN's route, each in some orientation and sense": [3, 1, 2, 2, 1, 3], "limiting hop": {"r²SCAN": 3, "PBEsol": 1, "RPBE": 1}, "migration barrier, eV": {"r²SCAN": 1.0, "PBEsol": 0.93, "RPBE": 0.92, "spread": "0.08 eV, or 8% of their mean size"}, "activation energy, with its formation, eV": {"r²SCAN": 2.77, "PBEsol": 2.56, "RPBE": 2.29, "spread": "0.49 eV, or 19% of their mean size"}, "r²SCAN migration volume": 2.8, "rates": {"r²SCAN unstable mode, i THz": 4.2, "r²SCAN Vineyard prefactor from form 1, in the fixed cell, THz": 3.8, "prefactor with thermal expansion, as used, THz": 8.8, "prefactor in a method with another limiting hop or lowest form, from r²SCAN's vibrations of those, with thermal expansion, as used, THz": {"PBEsol": 5.3, "RPBE": 5.3}, "log10 of the passages over one such saddle each way, per second, over the number of defects in the lowest form": {"100 °C": {"r²SCAN": -0.5, "PBEsol": 0.1, "RPBE": 0.4, "spread": 0.9}, "300 °C": {"r²SCAN": 4.2, "PBEsol": 4.5, "RPBE": 4.7, "spread": 0.5}, "400 °C": {"r²SCAN": 5.5, "PBEsol": 5.7, "RPBE": 5.9, "spread": 0.4}}}, "log10 of the defect's own diffusion coefficient at 300 °C, in cm²/s": {"r²SCAN": -12.2, "PBEsol": -11.9, "RPBE": -11.7}, "limiting saddle, in r²SCAN": {"moving atoms": [{"element": "Al", "off the straight line": 0.23, "neighbours": {"Al": "2 at 2.54, 1 at 2.99", "Zr": "2 at 2.77, 1 at 2.87"}, "Bader charge": -0.65, "Bader volume": 22.3}], "structure": {"elements, in order": "Al79Zr28", "positions": [[2.8168, 1.1461, 2.0431], [2.013, 2.0631, -0.1815], [-0.0212, 2.0406, 6.1504], [2.0588, -0.0137, 6.154], [2.013, 2.0631, 4.2677], [-0.0211, 2.0407, 10.1948], [2.0588, -0.0136, 10.1913], [2.0449, 2.0436, 8.1726], [0.0107, 6.1194, 2.0431], [2.0694, 4.0442, 2.0431], [2.0619, 6.134, 0.0102], [0.0032, 6.1468, 6.1366], [2.0597, 4.1052, 6.157], [2.0619, 6.1341, 4.0761], [0.0032, 6.1469, 10.2087], [2.0597, 4.1052, 10.1883], [2.0509, 6.1393, 8.1726], [0.0389, 10.2757, 2.0431], [2.0481, 8.1624, 2.0431], [2.0652, 10.2268, 0.0037], [-0.003, 10.2045, 6.139], [2.0503, 8.1803, 6.1231], [2.0652, 10.2268, 4.0826], [-0.003, 10.2045, 10.2062], [2.0503, 8.1803, 10.2221], [2.0501, 10.2008, 8.1726], [6.0729, 0.0339, 2.0431], [6.1051, 2.037, 0.0222], [4.1061, 2.0434, 6.1342], [6.1441, -0.0003, 6.1429], [6.1052, 2.037, 4.0641], [4.1061, 2.0434, 10.211], [6.144, -0.0003, 10.2023], [6.1438, 2.0402, 8.1726], [4.0844, 6.0881, 2.0431], [6.0987, 4.0469, 2.0431], [6.1231, 6.1224, 0.0104], [4.0974, 6.1283, 6.1232], [6.1313, 4.081, 6.1279], [6.1231, 6.1224, 4.0759], [4.0974, 6.1283, 10.2221], [6.1313, 4.081, 10.2174], [6.1347, 6.1308, 8.1726], [4.051, 10.2817, 2.0431], [6.1251, 8.1781, 2.0431], [6.1353, 10.2058, 0.0119], [4.0989, 10.1972, 6.1441], [6.1321, 8.1676, 6.1265], [6.1353, 10.2058, 4.0744], [4.0989, 10.1971, 10.2011], [6.132, 8.1675, 10.2187], [6.1353, 10.206, 8.1726], [8.202, 2.0378, 2.0431], [10.2574, 0.0063, 2.0431], [10.236, 2.0366, 0.0245], [8.1705, 2.0389, 6.1177], [10.2031, 0.0012, 6.1315], [10.236, 2.0366, 4.0617], [8.1705, 2.0389, 10.2275], [10.2031, 0.0011, 10.2137], [10.2067, 2.0401, 8.1726], [8.1662, 6.116, 2.0431], [10.2456, 4.0561, 2.0432], [10.2049, 6.1362, 0.0156], [8.1651, 6.1297, 6.1269], [10.1969, 4.0778, 6.1355], [10.2049, 6.1362, 4.0706], [8.1651, 6.1297, 10.2183], [10.1969, 4.0778, 10.2097], [10.2078, 6.1322, 8.1726], [8.1665, 10.2243, 2.0431], [10.2219, 8.1843, 2.0431], [10.2072, 10.213, 0.0132], [8.1696, 10.209, 6.127], [10.2109, 8.1726, 6.1246], [10.2072, 10.213, 4.073], [8.1696, 10.2089, 10.2183], [10.2109, 8.1727, 10.2207], [10.2085, 10.211, 8.1726], [0.004, -0.0682, -0.0953], [0.004, -0.0682, 4.1816], [-0.0023, -0.0084, 8.1726], [-0.003, 4.1612, -0.0829], [-0.0029, 4.1612, 4.1691], [-0.0093, 4.0952, 8.1726], [0.003, 8.1779, 0.0087], [0.003, 8.1779, 4.0776], [-0.0062, 8.1705, 8.1726], [4.1304, -0.039, -0.0857], [4.1304, -0.039, 4.1719], [4.0976, -0.0033, 8.1726], [4.1044, 4.0961, -0.0316], [4.1044, 4.0961, 4.1179], [4.1005, 4.0876, 8.1726], [4.0916, 8.1725, 0.0116], [4.0916, 8.1725, 4.0747], [4.1007, 8.1622, 8.1726], [8.1533, -0.0134, -0.0008], [8.1533, -0.0134, 4.0871], [8.1756, -0.0084, 8.1726], [8.1578, 4.0916, -0.0057], [8.1577, 4.0916, 4.092], [8.1695, 4.0919, 8.1726], [8.1691, 8.1677, 0.0058], [8.1691, 8.1677, 4.0805], [8.1702, 8.1664, 8.1726], [0.0803, 2.0153, 2.0431]]}}}}, "for reference, copper's vacancy, calculated alike": {"migration barrier, eV": {"r²SCAN": 0.81, "PBEsol": 0.82, "RPBE": 0.69}, "activation energy, with its formation, eV": {"r²SCAN": 1.96, "PBEsol": 2.07, "RPBE": 1.68}}, "run_times": ["r²SCAN relaxation of the crystal, and its stresses in each functional, in our DFT code (4 atoms): 23 s on 16 vCPUs (AMD EPYC).", "r²SCAN relaxation in our DFT code, 7 runs (107 to 108 atoms): 11 to 38 s each on 16 vCPUs (AMD EPYC).", "r²SCAN single point, with a search for lower electronic states, in our DFT code (108 atoms): 162 s on 16 vCPUs (AMD EPYC).", "PBEsol single point, with a search for lower electronic states, in our DFT code (108 atoms): 92 s on 16 vCPUs (AMD EPYC).", "RPBE single point, with a search for lower electronic states, in our DFT code (108 atoms): 73 s on 16 vCPUs (AMD EPYC).", "r²SCAN vibrations in our DFT code, 4 runs (107 to 108 atoms): 9 to 212 s each on one H200.", "search for forms and paths on a learned potential (107 atoms): 544 s on 16 vCPUs (AMD EPYC).", "r²SCAN single points on proposed structures in our DFT code, 3 runs (107 atoms): 90 to 164 s each on 16 vCPUs (AMD EPYC).", "r²SCAN climbing-image elastic band in our DFT code, 5 runs (107 atoms): 13 to 23 s each on one H200.", "r²SCAN single point, with a search for lower electronic states, in our DFT code, 11 runs (107 atoms): 13 to 20 s each on one H200.", "PBEsol single point, with a search for lower electronic states, in our DFT code, 11 runs (107 atoms): 10 to 21 s each on one H200.", "RPBE single point, with a search for lower electronic states, in our DFT code, 11 runs (107 atoms): 10 to 18 s each on one H200."]}